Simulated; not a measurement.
{"material": "amorphous Si₆₈Sc₂₆Ta₆ oxynitride with 27% N", "family": "silicate, aluminate and oxynitride glasses", "design": {"Al": 0, "Mg": 0, "Sr": 0, "La": 0, "Y": 0, "Sc": 26, "Ta": 6, "Ti": 0, "nitrogen": 27}, "nominal_atomic_percent": {"Si": 25.43, "Sc": 9.72, "Ta": 2.24, "O": 45.7, "N": 16.9}, "method": "One small cell of this glass, which a learned potential quenched from the melt. r²SCAN in the DFT code relaxed the atoms without spin, in a cell whose volume the potential had set, and HSE06 was run on the result. A gap lies between a cell's highest filled and lowest empty levels at Γ, so tail and defect states count. The formation energy is from the elements' crystals and O₂ and N₂ molecules, with no correction. The quench is many orders of magnitude faster than any real melt's, and the glass has no hydrogen or pores, so a deposited film may be denser or lighter. This composition may crystallise, unmix or lose nitrogen when it is really melted.", "check_against_measurements": "None of these values has been checked against measurements.", "atoms_in_the_cell": {"N": 14, "O": 38, "Sc": 8, "Si": 21, "Ta": 2}, "shows_crystalline_order": false, "formation_energy_ev_per_atom": -2.52, "r2scan_gap_ev": 2.934, "hse06_gap_ev": 3.958, "relaxation": {"converged": true, "steps": 9, "energy_change_ev": -0.223, "largest_force_left_ev_per_angstrom": 0.047}, "structure_from_the_learned_potential": {"cubic_cell_side_angstrom": 10.235, "positions_angstrom": {"N": [[4.075, 4.753, 8.594], [0.207, 1.674, 9.916], [10.093, 8.918, 0.416], [6.882, 6.459, 2.251], [8.145, 9.359, 5.463], [6.632, 0.082, 7.583], [6.486, 4.206, 9.92], [8.984, 8.219, 3.055], [1.529, 8.626, 2.822], [1.246, 0.534, 4.682], [7.61, 1.556, 10.195], [8.892, 8.656, 8.238], [9.739, 0.659, 2.311], [6.393, 5.444, 7.311]], "O": [[4.421, 0.937, 2.085], [7.729, 2.718, 6.678], [6.291, 2.967, 2.046], [5.43, 10.224, 10.057], [1.531, 4.954, 5.952], [2.79, 8.637, 5.247], [8.835, 3.164, 1.339], [5.46, 2.24, 8.579], [5.288, 8.836, 5.664], [4.011, 6.765, 6.71], [9.055, 1.754, 4.569], [1.505, 4.006, 0.386], [4.489, 5.886, 1.705], [1.804, 9.897, 7.744], [0.265, 2.762, 6.367], [4.311, 1.105, 6.409], [6.709, 9.957, 2.193], [6.286, 1.051, 4.975], [4.738, 8.372, 1.55], [0.902, 6.828, 8.617], [5.981, 6.862, 9.834], [0.296, 8.104, 5.226], [9.219, 5.407, 3.297], [4.163, 3.031, 0.548], [7.987, 6.805, 5.281], [9.277, 0.712, 7.212], [6.797, 4.494, 4.905], [4.247, 6.836, 4.067], [0.94, 2.977, 3.377], [9.096, 4.958, 6.537], [8.344, 5.978, 9.038], [9.534, 6.327, 1.077], [2.419, 6.923, 0.581], [2.316, 2.335, 8.426], [0.606, 4.217, 8.41], [4.134, 3.437, 3.273], [4.307, 4.264, 5.842], [1.97, 5.56, 2.987]], "Sc": [[2.236, 5.548, 9.358], [0.271, 10.079, 8.858], [2.303, 1.145, 6.761], [7.746, 0.188, 3.763], [0.25, 4.547, 2.041], [5.578, 5.195, 3.414], [2.454, 4.168, 4.401], [5.878, 2.829, 6.013]], "Si": [[0.32, 4.366, 6.8], [8.569, 6.608, 2.415], [5.66, 6.933, 1.2], [4.1, 7.755, 5.434], [4.633, 5.309, 7.092], [0.279, 1.506, 3.709], [1.176, 2.936, 9.383], [1.424, 9.096, 4.527], [9.23, 1.549, 0.797], [6.79, 5.644, 9.016], [9.067, 1.995, 6.219], [6.362, 0.92, 9.085], [5.321, 9.953, 1.423], [4.669, 2.559, 2.014], [5.582, 0.112, 6.165], [7.618, 5.408, 6.02], [7.272, 3.105, 0.706], [10.202, 9.107, 2.074], [8.178, 9.65, 7.118], [4.914, 3.558, 9.433], [8.95, 8.042, 4.82]], "Ta": [[9.615, 7.372, 9.456], [2.838, 7.114, 2.321]]}}, "structure_relaxed_by_dft": {"cubic_cell_side_angstrom": 10.235, "positions_angstrom": {"N": [[4.07, 4.774, 8.64], [0.215, 1.684, 9.895], [10.094, 8.932, 0.393], [6.888, 6.495, 2.194], [8.129, 9.365, 5.445], [6.627, 0.078, 7.577], [6.476, 4.216, 9.958], [8.995, 8.213, 3.052], [1.512, 8.615, 2.833], [1.275, 0.53, 4.698], [7.625, 1.547, 10.183], [8.916, 8.631, 8.205], [9.761, 0.666, 2.316], [6.396, 5.45, 7.323]], "O": [[4.44, 0.922, 2.109], [7.67, 2.703, 6.623], [6.318, 2.934, 2.048], [5.44, 10.216, 10.061], [1.51, 4.895, 5.92], [2.795, 8.584, 5.225], [8.845, 3.156, 1.334], [5.436, 2.23, 8.635], [5.275, 8.816, 5.67], [4.006, 6.734, 6.728], [9.065, 1.743, 4.572], [1.496, 4.038, 0.369], [4.482, 5.919, 1.689], [1.811, 9.92, 7.732], [0.225, 2.744, 6.429], [4.345, 1.116, 6.382], [6.728, 9.899, 2.17], [6.278, 1.005, 4.918], [4.712, 8.38, 1.54], [0.928, 6.873, 8.637], [5.986, 6.881, 9.811], [0.288, 8.109, 5.242], [9.16, 5.386, 3.279], [4.161, 3.032, 0.59], [7.987, 6.809, 5.278], [9.25, 0.713, 7.203], [6.781, 4.542, 4.893], [4.281, 6.785, 4.093], [0.959, 2.992, 3.418], [9.081, 4.952, 6.534], [8.353, 5.95, 9.07], [9.538, 6.336, 1.078], [2.308, 6.924, 0.663], [2.325, 2.386, 8.409], [0.612, 4.265, 8.408], [4.195, 3.43, 3.303], [4.286, 4.219, 5.905], [1.945, 5.579, 3.017]], "Sc": [[2.202, 5.571, 9.372], [0.276, 10.094, 8.826], [2.334, 1.173, 6.788], [7.766, 0.186, 3.727], [0.222, 4.566, 2.08], [5.641, 5.252, 3.338], [2.509, 4.211, 4.399], [5.867, 2.821, 5.853]], "Si": [[0.305, 4.349, 6.805], [8.572, 6.625, 2.398], [5.639, 6.959, 1.163], [4.109, 7.717, 5.45], [4.643, 5.285, 7.126], [0.307, 1.502, 3.728], [1.176, 2.951, 9.373], [1.425, 9.087, 4.546], [9.244, 1.544, 0.785], [6.8, 5.641, 9.031], [9.03, 1.996, 6.217], [6.355, 0.92, 9.083], [5.34, 9.95, 1.422], [4.693, 2.535, 2.037], [5.593, 0.097, 6.153], [7.613, 5.419, 6.029], [7.289, 3.088, 0.696], [10.209, 9.116, 2.048], [8.17, 9.644, 7.113], [4.905, 3.56, 9.47], [8.952, 8.045, 4.82]], "Ta": [[9.602, 7.373, 9.461], [2.813, 7.144, 2.348]]}}, "run_times": ["a learned potential's quench at 7 K/ps in LAMMPS, 4 melts to a run, 4 runs (401 atoms): 5,306 to 5,923 s each on 4 vCPUs (AMD EPYC).", "a learned potential's quench of 6 small cells in LAMMPS (83 atoms): 332 s on 4 vCPUs (AMD EPYC).", "r²SCAN relaxation, 6 runs (77 to 83 atoms): 21 to 69 s each on 16 vCPUs (AMD EPYC, Intel Xeon).", "r²SCAN single point, 6 runs (77 to 83 atoms): 9 to 10 s each on 16 vCPUs (AMD EPYC, Intel Xeon).", "HSE06 single point, 6 runs (77 to 83 atoms): 12 to 27 s each on 16 vCPUs (AMD EPYC, Intel Xeon)."]}